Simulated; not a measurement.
{"formula": "Pa8HfS17", "space_group": "C2/m", "property": "Bader charges", "method": {"name": "r²SCAN, with Bader's analysis of the density", "program": "our DFT code", "known_error": "In our tests on over 100 crystals, our DFT code's and VASP's mean charges of an element differed by 0.01 e in the median, and by about 0.3 e at most, in perchlorates, where our DFT code's match a calculation with all the electrons."}, "notes": ["Sites are numbered by element in the order of the structure's list, and are given only where an element's atoms differ by 0.05 e or more.", "A Bader charge is not an oxidation state: in a salt it's usually smaller, and in an alloy it also counts how the atoms share the space.", "Our own script averages the atoms' charges, and gives any maximum of the density on a bond between two like atoms of a non-metal or metalloid to those atoms.", "Electrons between the atoms, as in an electride, count as an atom's unless the density has a maximum there.", "The values leave out spin–orbit coupling.", "The remaining notes are on the crystal's structure and ground state.", "Few compounds of Pa have been made, so a missing competing phase is likelier than usual.", "A partly filled 5f shell has several states in r²SCAN, and a calculation can end in one that is up to 0.1 eV per atom above the lowest, with another gap and another ranking of the magnetic orders.", "r²SCAN puts the filled 5f levels of protactinium too high and the empty ones too low, which can close a gap, and then makes its magnetic order unreliable.", "r²SCAN can give a metal moments that are too large, or that the real one lacks, and can choose the wrong order."], "caution": "The crystal's structure or ground state is in some doubt; see the notes after the results.", "values": {"mean_charges_e": {"Pa": 2.21, "Hf": 2.17, "S": -1.17}, "charges_of_unlike_sites_e": {"Pa1": 2.22, "Pa2": 2.24, "Pa3": 2.18}, "mean_basin_volumes_Å3": {"Pa": 19.5, "Hf": 12.0, "S": 25.0}}, "structure": {"cell": {"a": 13.381, "b": 8.571, "c": 10.563, "beta": 101.37}, "sites": [["Pa", "4i", 0.2035, 0, 0.4618], ["Pa", "4i", 0.3204, 0, 0.9846], ["Pa", "8j", 0.0596, 0.2447, 0.6989], ["Hf", "2a", 0, 0, 0], ["S", "2c", 0, 0, 0.5], ["S", "4i", 0.0611, 0, 0.2341], ["S", "4i", 0.2117, 0, 0.7247], ["S", "4i", 0.3028, 0, 0.2479], ["S", "4i", 0.4803, 0, 0.8334], ["S", "8j", 0.1272, 0.3048, 0.4652], ["S", "8j", 0.1345, 0.1925, 0.9691]], "relaxed_in": "r²SCAN", "starting_structure": "a guess, made by putting other elements into another crystal's structure, and relaxing or resizing it with learned potentials"}, "ground_state": {"method": "r²SCAN", "program": "our DFT code", "energy_above_hull_meV_per_atom": 0, "magnetic_order": "ferromagnetic"}, "notes_on_the_results": {"notes": ["The remaining notes are on the crystal's structure and ground state.", "The ground state's moments on protactinium are the spins alone, without the orbital moments that spin–orbit coupling brings. The real moments on protactinium, and their order, may be quite different, or they may vanish.", "Spin–orbit coupling takes the ground state's density of states at the Fermi level from 0.54 to 0.73 per eV per atom. So large a change may come from a sharp peak, and is then unreliable."]}, "run_times": {"this_property": ["Our DFT code, r²SCAN single point with Bader charges (26 atoms, 192 k-points, spin-polarised): 8.3 min on 32 vCPUs (AMD EPYC)."]}}